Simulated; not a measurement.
{"reaction": "CuCl + HI → CuI + HCl", "what": "Protolysis in the gas: the I of HI takes the place of Cl on Cu, and that leaves with its H.", "about": "One reaction of two uncharged molecules in the gas. The first is a precursor for atomic layer or chemical vapour deposition, a fragment of one or the product of its earlier exchanges, and the other a co-reactant, etchant, by-product or radical that it may meet. Such reactions run where doses overlap, and are only analogues of those on a surface. The reaction was listed by rule, so the same pair may react faster in another way, and its molecules may never have been made. Each is taken as a monomer, though some, such as BH3 and many of Al's, dimerise. Formulas show which atoms are joined, and no multiple bonds.", "method": {"program": "PySCF 2.15.1, in Gaussian basis sets with density fitting. Elements beyond Kr have scalar-relativistic core potentials, and lighter ones no relativity.", "search": "The learned potential OrbMol-v2 searched each molecule's shapes, conformers and spins. It sought the path from random guesses with the bonds half made, and by drawing the free molecules together, and followed each saddle down on both sides. Isomers of one complex are taken to interconvert freely.", "structures": "The lowest few forms of each molecule and the lowest path's saddles were relaxed in ωB97X-D3(BJ), in def2-TZVP with def2-SVP on C and H. So were that path's intermediates, and the reactants' complex and the deepest one where the potential binds them by over 34 kJ/mol, in one whole spin. That functional also gave the harmonic vibrations (by finite differences), the dipoles, the Mayer bond orders and the Hirshfeld charges, whose free atoms are spherical, spin-restricted Hartree–Fock ones.", "energies": "Single points on those structures in def2-TZVPD, with no counterpoise correction. ωB97M-V is the main method, and each molecule has the spin that is lowest in it. Open shells are unrestricted, and so is a singlet saddle, pair's complex or molecule with a partly filled d shell, where ωB97X-D3(BJ) finds that lower. Those states were tested for stability only in that functional, from which the others start. The d⁰ molecules of Cr, Ru and Os were tested too, unless a doubt says otherwise, but are taken as open shells only where all four functionals prefer that by 8 kJ/mol or more, since exact exchange favours it. Other singlet molecules are restricted and untested. r²SCAN has no exact exchange, and usually puts barriers too low. Spin–orbit coupling is left out, but for the levels of free O, OH and halogen atoms, which are from separate first-order PBE0 runs in our DFT code.", "CCSD(T)": "On restricted Hartree–Fock orbitals with a frozen core, in def2-TZVPP, plus MP2's change on going to def2-QZVPP. It isn't extrapolated to a complete basis. Transition metals' outer s and p shells, and the d shells of Ga to Br and In to I, are correlated in these valence bases with no counterpoise correction, which overbinds their saddles and complexes (by up to 26 kJ/mol, or 39%, in a few tests in MP2).", "thermal_terms": "Ideal gases at 1 bar, of rigid rotors with unscaled harmonic vibrations, each in one conformer. The entropy of modes under about 100 cm⁻¹ is damped by Grimme's formula. All the methods share these terms.", "rates": "Transition-state theory from the free reactants over each saddle, with Eckart's tunnelling. That is in series with their meeting, as hard spheres 5 Å across, and with the products' parting, by detailed balance with such a meeting (or for a single product, with its falling apart at kT/h). They're forward rates, in the limit of high pressure, with any complex in a steady state. An error of 10 kJ/mol changes one eightfold at 300 °C. The shared entropies' error can be tenfold too, and isn't in the spread."}, "known_errors": ["Against measurements on small molecules, ωB97M-V missed three of our five marks. Its reaction enthalpies are off by 7 kJ/mol on average (8%) in 27 cases with no transition metal, which passed, and by 20 (24%) in 14 with one, which missed. Its 16 rates of abstraction are off threefold on average, which passed. Its 12 other rates are off twentyfold, and their changes between like cases by 106%, which missed. The worst are its only two of transition metals: Ti(NMe2)4 with NH3 is ten million times too slow, for no known reason, and Fe(CO)4 with H2, which changes spin, 20,000 times too fast. Its 20 activation energies are off by 7 kJ/mol (42%), which missed. In that order CCSD(T), which lacks that Ti case, is off by 6%, 16%, elevenfold, eightfold and 21%. Four more cases have no calculated rate. Nearly all the rates are of silanes and germanes, and none is of Mo, W, Ru, Rh or Ir, nor of an exchange between centres, a silylation, an addition to an oxo or a transfer of O.", "In 47 random cases with a rate, most of them small, a separate search from other random starts gave one over ten times higher in 1 (2%), by 300,000 times, and over ten times lower in 2.", "DFT refines only the potential's lowest saddle for a stage, unless that fails. "], "molecules": {"CuCl": {"spin": "singlet", "reacting_bonds": ["Cu–Cl 2.08 Å, order 0.94"], "charges_e": ["Cu +0.42"], "dipole_D": 5.57, "symmetry_number": 1}, "HI": {"spin": "singlet", "reacting_bonds": ["H–I 1.61 Å, order 0.99"], "dipole_D": 0.51, "symmetry_number": 1}, "CuI": {"spin": "singlet", "reacting_bonds": ["Cu–I 2.37 Å, order 1.04"], "charges_e": ["Cu +0.36"], "dipole_D": 5.15, "symmetry_number": 1}, "HCl": {"spin": "singlet", "reacting_bonds": ["H–Cl 1.28 Å, order 0.99"], "dipole_D": 1.26, "symmetry_number": 1}}, "reaction_enthalpy_at_298_K_kJ_mol": {"ωB97M-V": -41.0, "PW6B95-D3(BJ)": -45.3, "PBE0-D3(BJ)": -45.7, "r²SCAN-D4": -41.5, "CCSD(T)": -42.4, "range": "4.7 kJ/mol, 11% of their mean size", "signs": "agree"}, "of_which_zero_point_kJ_mol": 2.8, "reaction_entropy_at_298_K_J_mol_K": -1.4, "ωB97M-V_reaction_free_energy_at_1_bar_kJ_mol": {"100 °C": -40.5, "200 °C": -40.3, "300 °C": -40.2, "400 °C": -40.1}, "paths": [{"whole_spin": "singlet", "tries": 192, "path": "The lowest that one search found. A lower one may exist.", "another_search": "Those tries were in two searches, and the other's path is 0.1 powers of ten slower at 300 °C in ωB97M-V.", "stages": [{"no_barrier": "On the potential the free reactants can fall together into the products' complex with no barrier. ωB97X-D3(BJ) single points at 22 places on that approach, from +0 to -140 kJ/mol over those molecules in their lowest spins, show none over 4 kJ/mol, though one between two of them wouldn't show, and that functional and basis tend to bind more than ωB97M-V does."}], "lowest_complexes_found": [{"what": "the products' complex", "enthalpy_over_the_free_reactants_at_298_K_kJ_mol": {"ωB97M-V": -108.4, "PW6B95-D3(BJ)": -110.6, "PBE0-D3(BJ)": -116.5, "r²SCAN-D4": -128.2, "range": "19.8 kJ/mol, 17% of their mean size", "signs": "agree"}, "entropy_at_298_K_J_mol_K": -115.1, "parting": ["Cu–Cl 2.26 Å, order 0.45", "H–I 4.96 Å, order 0.00"], "forming": ["Cu–I 2.37 Å, order 1.01", "H–Cl 1.29 Å, order 0.95"], "charge_on_the_first_reactants_atoms_e": 0.24}, {"what": "the reactants' complex", "enthalpy_over_the_free_reactants_at_298_K_kJ_mol": {"ωB97M-V": -89.3, "PW6B95-D3(BJ)": -91.9, "PBE0-D3(BJ)": -96.9, "r²SCAN-D4": -113.4, "range": "24.1 kJ/mol, 25% of their mean size", "signs": "agree"}, "entropy_at_298_K_J_mol_K": -114.8, "parting": ["Cu–Cl 2.09 Å, order 0.97", "H–I 1.61 Å, order 0.96"], "forming": ["Cu–I 2.46 Å, order 0.63", "H–Cl 5.00 Å, order 0.00"], "charge_on_the_first_reactants_atoms_e": -0.24}]}], "rates": {"no_saddle": "The methods enter only by the reaction's free energy, so their agreement says nothing of the rate's error.", "°C": [100, 200, 300, 400], "log10_rate_constant_cm3_per_molecule_and_s": {"hard spheres": [-9.5, -9.5, -9.4, -9.4]}, "ωB97M-V_log10_chance_per_collision": [0.0, 0.0, 0.0, 0.0], "ωB97M-V_limited_at_300_°C_by": "the reactants' meeting, so this is only a ceiling, and the need to line up can make the real rate far lower"}, "run_times": ["search over shapes, conformers and spins, with the learned potential OrbMol-v2, 4 runs (2 atoms): 7 to 12 s each on 4 vCPUs (AMD EPYC, Intel Xeon).", "ωB97X-D3(BJ) relaxations and vibrations, and single points in four functionals, in PySCF, 2 runs (2 atoms): 22 to 67 s each on 16 vCPUs (AMD EPYC).", "ωB97X-D3(BJ) relaxations and vibrations, and single points in four functionals, in PySCF, 2 runs (2 atoms): 8 to 11 s each on 4 vCPUs (AMD EPYC).", "search for a reaction's path, with the learned potential OrbMol-v2, 2 runs (4 atoms): 80 to 156 s each on 16 vCPUs (AMD EPYC, Intel Xeon).", "ωB97X-D3(BJ) saddle search and vibrations, and single points in four functionals, in PySCF (4 atoms): 622 s on 4 vCPUs (AMD EPYC).", "ωB97X-D3(BJ) relaxation of a complex, its vibrations, and single points in four functionals, in PySCF, 4 runs (4 atoms): 156 to 197 s each on 4 vCPUs (AMD EPYC).", "CCSD(T) in a triple-zeta basis, and MP2 in that and a quadruple-zeta one, in PySCF (4 atoms): 230 s on 8 vCPUs (AMD EPYC).", "ωB97X-D3(BJ) single points along a path, in PySCF (4 atoms): 185 s on 4 vCPUs (AMD EPYC).", "CCSD(T) in a triple-zeta basis, and MP2 in that and a quadruple-zeta one, in PySCF, 4 runs (2 atoms): 4 to 81 s each on 4 vCPUs (AMD EPYC)."]}